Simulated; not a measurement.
{"property": "structure and energy of a dislocation's core", "host": "Ge", "host_structure": "diamond-cubic", "dislocation": "perfect screw dislocation", "burgers_vector": "1/2⟨110⟩, 4.02 Å long", "line": "⟨110⟩", "form": "shuffle set, in the middle of a six-membered ring (rings as seen along the line)", "series": "The perfect screw dislocation by host and by form, and the dislocations of Ge.", "cell": "A periodic cell of 576 atoms, 16.1 Å long along the line, has two straight dislocations of opposite sign. Each lies 19 Å from the nearest other, and the cell was strained to cancel its mean stress, except along the line. They were begun undissociated, and the cell is too small for widely split partials.", "method": "Plane-wave PAW DFT, at 0 K, with no vibrations or spin–orbit coupling. Every run has a cutoff of 330 eV (the middle of its fade, and below the program's default for many elements), with the DFT code's larger frozen core for Ge, and Gaussian smearing of 0.01 eV. r²SCAN relaxed the structures, at its own lattice. The values in HSE06 and a dielectric-dependent r²SCAN hybrid (5.6% exact exchange, which is 1/ε∞ in r²SCAN) are single points on those. Each supercell's energy follows the DFT code's search for lower electronic states, magnetic ones included. Forces are under 0.005 eV/Å on a 1×1×1 k-mesh that is shifted by a quarter step. The final energies and bands are on Γ-centred meshes, of 1×1×4 in r²SCAN, and 1×1×2 in HSE06 and the dielectric-dependent r²SCAN hybrid.", "search": "Classical potentials, fitted to other crystals of this sort or to this one, relaxed 7580 starts from elasticity, some after heating. DFT relaxed 2 of their low or well-known forms. It also relaxed 4 from further searches in this crystal or its relatives, by DFT or with a potential's help. The learned potential PET-MAD then relaxed 320 random leaps from the lowest, and DFT relaxed 2 of its other forms. Only neutral cells of this period were tried.", "definition": "Energies are for each Å of one dislocation, as the mean of the two. The excess is over the same atoms in the perfect crystal, and depends on this cell. The core's energy is that less the array's anisotropic elastic energy, such that a lone dipole of width d along x has 2 E_core + 2 K ln(d/b). So it depends on the choice of b as the core's radius. The excess volume is the cell's over the crystal's for the same atoms, at the crystal's length along the line. It includes the change that would cancel the relaxation's leftover stress, by linear elasticity. Forms are compared by the core's energy, with r²SCAN's elastic energies in every method.", "known_errors": "This kind of calculation missed its check against measurements. Only 4 of 11 HSE06 level depths were within a factor of 1.5 (median error 61%), and those of partials in CdTe, ZnSe and GaN, which charge each other in these cells, were 680–850% too deep. r²SCAN matched 9 of 11 imaged forms, no better than guessing, missing AlN's edge and GaN's mixed core. Two spacings in CdTe were 1% and 11% too wide. Energies and bond lengths are unchecked. For the lowest forms of 12 partials and Lomer dislocations, a cell with 1.8 times the atoms changed the core's energy by 0.005 eV/Å (2%) on average, and the array's HSE06 gap by 0.05 eV (5%). Split and metallic cores can change several times as much. In 19 random cases, twice as many leaps from another seed found a lower form twice, by up to 0.015 eV/Å (4%), and once missed the first search's, by 0.07 eV/Å (12%). In 58 tests of r²SCAN, PBEsol and RPBE on small cells, these settings gave forces within 0.5% of those at 600 eV with the default cores.", "doubts": ["Some of these results are doubtful; see the notes after them."], "excess_energy_eV_per_ang": {"r²SCAN": 0.941, "HSE06": 0.959, "dielectric-dependent r²SCAN hybrid": 0.973}, "in_r²SCAN": {"core_energy_eV_per_ang": 0.495, "elastic_energy_eV_per_ang": 0.446, "prefactor_K_eV_per_ang": 0.419, "excess_volume_ang3_per_ang": 1.9, "crystal": {"lattice_ang": {"a": 5.678}, "stiffness_GPa": {"C11": 126, "C12": 44, "C44": 67}}}, "forms": {"energy_over_r²SCAN's_lowest_form_eV_per_ang": {"a bonding from a further search, split or spread over 8 Å": {"r²SCAN": 0.0, "HSE06": 0.0, "dielectric-dependent r²SCAN hybrid": 0.0}, "shuffle set, in the middle of a six-membered ring (rings as seen along the line)": {"r²SCAN": 0.2}}}, "Kohn_Sham_levels": {"about": "In eV above the perfect crystal's valence edge, as the potential at the atoms farthest from the cores places it, and at the mesh's k-points. They include the shifts from the array's strain. Where has_gap is false, bands overlap or are partly filled. bands has up to four filled and four empty ones that reach into the gap (in a magnetic cell each is one spin's), each as its lowest and highest level, its filling, and at its end nearest mid-gap its shares within 2.3 bonds of each core (where an even spread gives 0.14).", "r²SCAN": {"crystal's_gap": 0.34, "highest_filled_level": 0.09, "lowest_empty_level": 0.08, "has_gap": false}, "HSE06": {"crystal's_gap": 0.77, "highest_filled_level": 0.2, "lowest_empty_level": 0.31, "has_gap": true, "bands": [[-0.19, 0.07, 1.0, 0.14, 0.14], [0.01, 0.11, 1.0, 0.18, 0.18], [0.01, 0.2, 1.0, 0.14, 0.14], [0.31, 0.47, 0.0, 0.22, 0.22], [0.37, 0.47, 0.0, 0.32, 0.32], [0.41, 0.61, 0.0, 0.33, 0.33], [0.54, 0.61, 0.0, 0.36, 0.36]]}, "dielectric-dependent r²SCAN hybrid": {"crystal's_gap": 0.59, "highest_filled_level": 0.1, "lowest_empty_level": 0.25, "has_gap": true}}, "structure_in_r²SCAN": {"about": "z is along the line, and y normal to {111}. The atoms nearest to a core are given as element, x, y and z in Å from its middle, and Löwdin charge in e (less the cell's mean). Atoms count as bonded within 1.2 times the crystal's bond.", "cell_ang": [[21.2, -19.68, 2.08], [20.72, 19.68, -2.02], [0.0, 0.0, 16.06]], "one of the two cores": {"period_ang": 8.03, "in_16.06_ang_of_line": {"rings_of_3_4_5_or_7_atoms": {}, "atoms_without_their_four_usual_neighbours": {}}, "shortest_and_longest_bonds_ang": {"Ge–Ge": [2.38, 2.68]}, "least_and_greatest_bond_angle_deg": [92, 128], "least_and_greatest_Voronoi_volume_percent_over_the_crystal's": [-1.6, 1.5], "atoms": ["Ge -1.64 -1.04 2.53 0.00", "Ge -1.64 -1.04 6.55 0.00", "Ge -1.64 -1.04 14.58 0.00", "Ge -1.64 -1.04 10.56 0.00", "Ge -0.38 -1.92 12.75 0.00", "Ge -0.38 -1.92 4.72 0.00", "Ge -0.38 -1.92 8.74 0.00", "Ge -0.38 -1.92 0.71 0.00", "Ge -1.67 1.34 5.61 -0.02", "Ge -1.67 1.34 13.64 -0.02", "Ge -1.67 1.34 9.63 -0.02", "Ge -1.67 1.34 1.60 -0.02", "Ge 1.86 -1.13 9.65 -0.02", "Ge 1.86 -1.13 5.64 -0.02", "Ge 1.86 -1.13 1.62 -0.02", "Ge 1.86 -1.13 13.67 -0.02", "Ge 0.57 2.13 4.72 0.00", "Ge 0.57 2.13 0.70 0.00", "Ge 0.57 2.13 12.75 0.00", "Ge 0.57 2.13 8.73 0.00", "Ge 1.82 1.25 14.58 0.00", "Ge 1.82 1.25 2.53 0.00", "Ge 1.82 1.25 6.55 0.00", "Ge 1.82 1.25 10.56 0.00", "Ge -2.88 2.19 3.60 0.02", "Ge -2.88 2.19 11.63 0.02", "Ge -2.88 2.19 15.65 0.02", "Ge -2.88 2.19 7.62 0.02", "Ge 3.07 -1.97 15.67 0.02", "Ge 3.07 -1.97 11.66 0.02", "Ge 3.07 -1.97 7.64 0.02", "Ge 3.07 -1.97 3.63 0.02", "Ge -3.95 -1.89 10.40 0.01", "Ge -3.95 -1.89 2.37 0.01", "Ge -3.95 -1.89 14.42 0.01", "Ge -3.95 -1.89 6.39 0.01", "Ge -0.37 -4.39 8.91 0.01", "Ge -0.37 -4.39 12.93 0.01", "Ge -0.37 -4.39 0.88 0.01", "Ge -0.37 -4.39 4.90 0.01"]}}, "notes_on_the_results": {"doubts": ["In r²SCAN this cell has little or no gap, so its energy and structure may depend on the few k-points along the line, and a hybrid's gap or moments there can be false.", "The DFT code warned of gap_may_close in the dielectric-dependent r²SCAN hybrid.", "The lowest form here is split into two 30° partials, side by side, and in r²SCAN is 0.057 eV/Å (16%) below the glide-set core. "]}, "run_times": ["r²SCAN relaxations of a clean dipole's atoms and cell, in the DFT code, 3 runs (576 atoms): 35 to 60 s each on one H100.", "r²SCAN band edges of a clean dipole, in the DFT code, 2 runs (576 atoms): 115 to 203 s each on 16 vCPUs (Intel Xeon).", "r²SCAN band edges of a clean dipole, in the DFT code (576 atoms): 45 s on one H100.", "r²SCAN single point of a clean dipole, with a search for lower electronic states, in the DFT code (576 atoms): 48 s on one H100.", "HSE06 single point of a clean dipole, with a search for lower electronic states, in the DFT code (576 atoms): 44 s on one H100.", "dielectric-dependent r²SCAN hybrid single point of a clean dipole, with a search for lower electronic states, in the DFT code (576 atoms): 54 s on one H100.", "a search for other forms of the cores, with the learned potential PET-MAD, 2 runs (576 atoms): 1,054 to 1,197 s each on 16 vCPUs (AMD EPYC, Intel Xeon).", "r²SCAN single point of the perfect supercell, with a search for lower electronic states, in the DFT code (576 atoms): 23 s on one H100.", "HSE06 single point of the perfect supercell, with a search for lower electronic states, in the DFT code (576 atoms): 33 s on one H100.", "dielectric-dependent r²SCAN hybrid single point of the perfect supercell, with a search for lower electronic states, in the DFT code (576 atoms): 39 s on one H100.", "r²SCAN relaxations of a clean dipole's atoms and cell, in the DFT code, 3 runs (576 atoms): 491 to 611 s each on 60 vCPUs (AMD EPYC, Intel Xeon)."]}